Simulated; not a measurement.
{"series": "Selective deposition: Ru(chd)(CO)₃ [tricarbonyl(1,3-cyclohexadiene)ruthenium] on a layer of butanal on each surface", "what_changes": "the surface", "about": "These values are gathered from the members' own records, and the series may have further members that aren't given here. A pair of members is compared in the methods that have both. The methods disagree on it if two put it in opposite orders, each by more than any stated margin, and it's otherwise too close to tell if one is within that margin. Signs are counted likewise. A percentage is null where the mean size is within the margin. Agreement between methods doesn't show that they're right.", "quantities": [{"quantity": "the whole precursor's adsorption energy on the full layer, in eV", "methods_and_checks": ["Plane-wave PAW DFT on slabs in the DFT code. Learned potentials proposed the structures, r²SCAN+rVV10 converged them, and any other method is a single point on those. Energies have no zero-point terms. Each member has the fastest of its searched reactions, by transition-state theory at 250 °C and 10 Pa, so the sort can change along the series. A product can fall back until its by-product leaves, or until a further step uses it up, which is assumed to take a second. An H atom that splits off an arriving molecule on a metal is assumed not to return. The layer is one packing in a small periodic cell, on an ideal slab, and a missing molecule repeats in every cell. A real layer has a range of gaps, and boundaries and dirt, and can spread aside to make room. A co-reactant can also change it, as by hydrolysing a silane's remaining ligands. So these numbers don't say whether a real film grows. No barrier in a layer has been checked against a measurement. Forty cases on layers were searched again, from another seed and with twice the effort. In r²SCAN+rVV10, 76 bound states moved by 0.06 eV on average (5% of the binding), and three were lower by 0.2 to 0.9 eV. 126 reactions' tops moved by 0.15 eV (13% of their mean distance from the gas's level): 12 were lower by 0.2 to 1.3 eV, and 14 higher by 0.2 to 1.0. So the fastest rate at 250 °C moved over a hundredfold on 17 of 75 faces. Both searches share their potentials and their rules for sites, and can miss the same path. These are calculated steps on ideal slabs, and no forecast of whether or where a film grows, even where the methods agree. A rule that we built on such steps called 22 of 50 published cases of selective deposition rightly (44%), where always saying “no selectivity” gets 25."], "members": [{"member": "amorphous Si₃N₄ with 4.3 NH₂ and 4.3 NH per nm²", "r²SCAN+rVV10": -0.82, "rev-vdW-DF2": -0.7, "optB88-vdW": -0.99, "HSE06-D3(BJ)": -0.9, "ωB97M-V": -0.88}, {"member": "bare Ru(0001)", "r²SCAN+rVV10": -0.76, "rev-vdW-DF2": -0.63, "optB88-vdW": -0.87}]}, {"quantity": "the energy of the fastest reaction's top on the full layer, from the reactants, in eV", "methods_and_checks": ["Plane-wave PAW DFT on slabs in the DFT code. Learned potentials proposed the structures, r²SCAN+rVV10 converged them, and any other method is a single point on those. Energies have no zero-point terms. Each member has the fastest of its searched reactions, by transition-state theory at 250 °C and 10 Pa, so the sort can change along the series. A product can fall back until its by-product leaves, or until a further step uses it up, which is assumed to take a second. An H atom that splits off an arriving molecule on a metal is assumed not to return. The layer is one packing in a small periodic cell, on an ideal slab, and a missing molecule repeats in every cell. A real layer has a range of gaps, and boundaries and dirt, and can spread aside to make room. A co-reactant can also change it, as by hydrolysing a silane's remaining ligands. So these numbers don't say whether a real film grows. No barrier in a layer has been checked against a measurement. Forty cases on layers were searched again, from another seed and with twice the effort. In r²SCAN+rVV10, 76 bound states moved by 0.06 eV on average (5% of the binding), and three were lower by 0.2 to 0.9 eV. 126 reactions' tops moved by 0.15 eV (13% of their mean distance from the gas's level): 12 were lower by 0.2 to 1.3 eV, and 14 higher by 0.2 to 1.0. So the fastest rate at 250 °C moved over a hundredfold on 17 of 75 faces. Both searches share their potentials and their rules for sites, and can miss the same path. These are calculated steps on ideal slabs, and no forecast of whether or where a film grows, even where the methods agree. A rule that we built on such steps called 22 of 50 published cases of selective deposition rightly (44%), where always saying “no selectivity” gets 25."], "members": [{"member": "amorphous Si₃N₄ with 4.3 NH₂ and 4.3 NH per nm²", "note": "Ru(chd)(CO)₃ → Ru(chd)(CO)₂* + CO.", "rev-vdW-DF2": 0.84, "optB88-vdW": 0.51, "HSE06-D3(BJ)": 0.81, "ωB97M-V": 0.76}, {"member": "bare Ru(0001)", "note": "Ru(chd)(CO)₃ → C₉H₇O₃Ru* + H*, by C–H scission. Its product has a RuC₉H₇O₃ with no bond to the face or the layer. Whether that would stay wasn't calculated. Somewhere on its path inhibitors have moved across the face, with no barrier calculated for that.", "r²SCAN+rVV10": 0.55, "rev-vdW-DF2": 0.69, "optB88-vdW": 0.36}]}, {"quantity": "the whole precursor's adsorption energy on the layer with one molecule missing, in eV", "methods_and_checks": ["Plane-wave PAW DFT on slabs in the DFT code. Learned potentials proposed the structures, r²SCAN+rVV10 converged them, and any other method is a single point on those. Energies have no zero-point terms. Each member has the fastest of its searched reactions, by transition-state theory at 250 °C and 10 Pa, so the sort can change along the series. A product can fall back until its by-product leaves, or until a further step uses it up, which is assumed to take a second. An H atom that splits off an arriving molecule on a metal is assumed not to return. The layer is one packing in a small periodic cell, on an ideal slab, and a missing molecule repeats in every cell. A real layer has a range of gaps, and boundaries and dirt, and can spread aside to make room. A co-reactant can also change it, as by hydrolysing a silane's remaining ligands. So these numbers don't say whether a real film grows. No barrier in a layer has been checked against a measurement. Forty cases on layers were searched again, from another seed and with twice the effort. In r²SCAN+rVV10, 76 bound states moved by 0.06 eV on average (5% of the binding), and three were lower by 0.2 to 0.9 eV. 126 reactions' tops moved by 0.15 eV (13% of their mean distance from the gas's level): 12 were lower by 0.2 to 1.3 eV, and 14 higher by 0.2 to 1.0. So the fastest rate at 250 °C moved over a hundredfold on 17 of 75 faces. Both searches share their potentials and their rules for sites, and can miss the same path. These are calculated steps on ideal slabs, and no forecast of whether or where a film grows, even where the methods agree. A rule that we built on such steps called 22 of 50 published cases of selective deposition rightly (44%), where always saying “no selectivity” gets 25."], "members": [{"member": "bare Ru(0001)", "note": "It binds more strongly beyond a barrier to its entry.", "r²SCAN+rVV10": -0.74, "rev-vdW-DF2": -0.49, "optB88-vdW": -0.88}]}, {"quantity": "the energy of the fastest reaction's top on the layer with one molecule missing, from the reactants, in eV", "methods_and_checks": ["Plane-wave PAW DFT on slabs in the DFT code. Learned potentials proposed the structures, r²SCAN+rVV10 converged them, and any other method is a single point on those. Energies have no zero-point terms. Each member has the fastest of its searched reactions, by transition-state theory at 250 °C and 10 Pa, so the sort can change along the series. A product can fall back until its by-product leaves, or until a further step uses it up, which is assumed to take a second. An H atom that splits off an arriving molecule on a metal is assumed not to return. The layer is one packing in a small periodic cell, on an ideal slab, and a missing molecule repeats in every cell. A real layer has a range of gaps, and boundaries and dirt, and can spread aside to make room. A co-reactant can also change it, as by hydrolysing a silane's remaining ligands. So these numbers don't say whether a real film grows. No barrier in a layer has been checked against a measurement. Forty cases on layers were searched again, from another seed and with twice the effort. In r²SCAN+rVV10, 76 bound states moved by 0.06 eV on average (5% of the binding), and three were lower by 0.2 to 0.9 eV. 126 reactions' tops moved by 0.15 eV (13% of their mean distance from the gas's level): 12 were lower by 0.2 to 1.3 eV, and 14 higher by 0.2 to 1.0. So the fastest rate at 250 °C moved over a hundredfold on 17 of 75 faces. Both searches share their potentials and their rules for sites, and can miss the same path. These are calculated steps on ideal slabs, and no forecast of whether or where a film grows, even where the methods agree. A rule that we built on such steps called 22 of 50 published cases of selective deposition rightly (44%), where always saying “no selectivity” gets 25."], "members": [{"member": "bare Ru(0001)", "note": "Ru(chd)(CO)₃ → C₉H₇O₃Ru* + H*, by C–H scission. Somewhere on its path inhibitors have moved across the face, with no barrier calculated for that.", "r²SCAN+rVV10": -0.28, "rev-vdW-DF2": 0.09, "optB88-vdW": 0.0}]}]}